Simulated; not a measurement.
{"property": "wetting of a surface by a metal: the energies of its first pseudomorphic layers", "metal": "W", "substrate": "monolayer MoS₂", "series": ["Whole layers on monolayer MoS₂, by the metal", "Whole layers of W, by the substrate"], "slab": "It's one free-standing layer. Its cell has 3 atoms.", "method": "Plane-wave PAW DFT, with a dipole correction, a 15×15 k-mesh and 0.15 eV of Gaussian smearing, from which the energies are extrapolated to none. r²SCAN+rVV10 (cutoff 450 eV) chose the structures. PBEsol (420 eV) and rev-vdW-DF2 (420 eV) relaxed those again wherever they give a value, with no wider search. Each of these has its own lattice constant. In the DFT code each final energy had a search for lower electronic states with collinear spins, which doesn't try every magnetic order. There is no spin–orbit, zero-point or thermal term, and no vibrations were calculated. The free atom is in each method's lowest state, which needn't be the real atom's.", "search": "Each layer has one atom in the face's smallest cell. It was relaxed from several symmetric places on each of the lowest stacks so far. Each method then relaxed the best again from a shifted start with no symmetry, while the other places may be saddles. Structures in which the metal tears the sheet weren't searched for, and can lie lower. The face's smallest cell allows nothing with a longer period, such as a slightly denser or looser layer, a dislocation, a ripple, or an alloy or antiferromagnetic order within a layer, any of which could lie lower. The clean face is unreconstructed too, which favours wetting where the real one reconstructs.", "definitions": "A layer's energy is the best stack's with it less the best without it, for each atom, over the unstrained bulk metal. If the first is negative, a whole layer is lower than large islands on this bare surface, so the metal wets it in equilibrium. If it's positive, this pseudomorphic layer alone doesn't wet.", "known_errors": "This method missed our own mark against measurements. In r²SCAN+rVV10 the first layer's sign gave the observed growth in 29 of 35 pairs, and wrongly said 'wets' in 1 and 'does not wet' in 5, while guessing that metals alone are wetted gets 29. Most of the latter misses are cobalt's. Real growth needn't be in equilibrium, and no nitride or carbide was among those pairs. On twelve of their own faces, metals' layers, which should be zero, were within 0.04 eV of it (about 1% of their cohesive energies). The smallest cell can hold a layer that isn't stable. ", "layers'_energies_over_the_bulk_metal_eV": {"layer 1": {"r²SCAN+rVV10": 3.37, "PBEsol": 3.05, "rev-vdW-DF2": 3.16}, "layer 2": {"r²SCAN+rVV10": -0.06, "PBEsol": 0.05, "rev-vdW-DF2": -0.17}, "layer 3": {"r²SCAN+rVV10": 0.95, "PBEsol": 0.65, "rev-vdW-DF2": 0.82}}, "agreement_on_the_sign": {"layer 1": "all 3 methods agree", "layer 2": "the methods disagree", "layer 3": "all 3 methods agree"}, "first_layer's_change_of_the_surface_energy_J_per_m2": {"r²SCAN+rVV10": 6.2, "PBEsol": 5.72, "rev-vdW-DF2": 5.81}, "first_layer's_binding_against_free_atoms_eV": {"r²SCAN+rVV10": 4.98, "PBEsol": 6.09, "rev-vdW-DF2": 5.57}, "free_atom's_unpaired_electrons": {"r²SCAN+rVV10": 6.0, "PBEsol": 6.0, "rev-vdW-DF2": 6.0}, "bulk_metal_cohesive_energy_eV": {"r²SCAN+rVV10": 8.35, "PBEsol": 9.14, "rev-vdW-DF2": 8.73}, "in_r²SCAN+rVV10": {"surface_cell_ang": [[3.172, 0.0], [1.586, 2.747]], "bulk_metal": "bcc, with a = 3.162 Å", "principal_strains_of_the_layers_percent": {"against its own bcc (110)": [22.9, 0.3], "against fcc (111) at the same volume per atom": [12.6, 12.6]}, "clean_slab": {"highest_filled_and_lowest_empty_level_on_the_mesh_from_the_vacuum_eV": [-6.16, -4.39]}, "with 1 layer": {"neighbours_beneath_from_the_first_layer_up": ["3 S at 2.33 Å, and straight above Mo at a depth of 3.08 Å"], "top_layer's_other_places_over_this_one_eV": {"1 S at 2.29 Å, and straight above S at a depth of 2.29 Å": 0.67, "3 S at 2.43 Å": 0.73}, "bader_charges_from_the_first_layer_up_e": [0.62], "Hirshfeld_moments_from_the_first_layer_up_muB": [0.0], "top_layer's_d_band_centre_within_-10_to_8_eV_of_the_Fermi_level_eV": -0.35, "work_function_eV": 4.79, "atoms_ang": ["S 1.586 0.916 1.983", "Mo 0.000 0.000 3.535", "S 1.586 0.916 5.169", "W 4.759 2.747 6.611"]}, "with 2 layers": {"neighbours_beneath_from_the_first_layer_up": ["1 S at 2.52 Å, and straight above S at a depth of 2.52 Å", "3 W at 2.48 Å"], "bader_charges_from_the_first_layer_up_e": [0.24, -0.04], "Hirshfeld_moments_from_the_first_layer_up_muB": [0.0, 0.0], "top_layer's_d_band_centre_within_-10_to_8_eV_of_the_Fermi_level_eV": 0.27, "work_function_eV": 4.06, "atoms_ang": ["S 1.586 0.916 1.989", "Mo 0.000 0.000 3.542", "S 1.586 0.916 5.122", "W 1.586 0.916 7.642", "W 3.172 1.832 9.318"]}, "with 3 layers": {"neighbours_beneath_from_the_first_layer_up": ["1 S at 2.40 Å and 2 S at 2.42 Å, and straight above Mo at a depth of 3.20 Å", "1 W at 2.76 Å and 2 W at 2.87 Å, and straight above S at a depth of 3.72 Å", "2 W at 2.51 Å"], "bader_charges_from_the_first_layer_up_e": [0.47, 0.21, -0.11], "Hirshfeld_moments_from_the_first_layer_up_muB": [0.0, 0.0, 0.0], "top_layer's_d_band_centre_within_-10_to_8_eV_of_the_Fermi_level_eV": 0.33, "work_function_eV": 4.38, "atoms_ang": ["S 1.630 0.941 1.928", "Mo 0.046 0.027 3.470", "S 1.624 0.938 5.100", "W 4.809 2.777 6.667", "W 6.299 3.637 8.822", "W 8.592 4.960 10.762"]}}, "run_times": ["r²SCAN+rVV10 scan of a sheet's lattice constant in the DFT code (3 atoms): 13 s on 8 vCPUs (AMD EPYC).", "r²SCAN+rVV10 relaxation of a clean slab (3 atoms): 16 s on 16 vCPUs (AMD EPYC).", "r²SCAN+rVV10 relaxation of whole layers, with the search for lower states, in the DFT code, 34 runs (4 to 6 atoms): 27 to 298 s each on 8 vCPUs (AMD EPYC, Intel Xeon).", "r²SCAN+rVV10 relaxation of whole layers from a shifted start, with no symmetry, in the DFT code, 3 runs (4 to 6 atoms): 21 to 32 s each on 8 vCPUs (AMD EPYC).", "PBEsol scan of a sheet's lattice constant in the DFT code (3 atoms): 12 s on 8 vCPUs (AMD EPYC).", "PBEsol relaxation of a clean slab (3 atoms): 4 s on 16 vCPUs (AMD EPYC).", "PBEsol relaxation of whole layers, with the search for lower states, in the DFT code, 3 runs (4 to 6 atoms): 19 to 62 s each on 8 vCPUs (AMD EPYC).", "PBEsol relaxation of whole layers from a shifted start, with no symmetry, in the DFT code, 3 runs (4 to 6 atoms): 11 to 52 s each on 8 vCPUs (AMD EPYC, Intel Xeon).", "rev-vdW-DF2 scan of a sheet's lattice constant in the DFT code (3 atoms): 16 s on 8 vCPUs (AMD EPYC).", "rev-vdW-DF2 relaxation of a clean slab (3 atoms): 4 s on 16 vCPUs (AMD EPYC).", "rev-vdW-DF2 relaxation of whole layers, with the search for lower states, in the DFT code, 3 runs (4 to 6 atoms): 32 to 355 s each on 8 vCPUs (AMD EPYC, Intel Xeon).", "rev-vdW-DF2 relaxation of whole layers from a shifted start, with no symmetry, in the DFT code, 3 runs (4 to 6 atoms): 15 to 35 s each on 8 vCPUs (AMD EPYC).", "r²SCAN+rVV10 single point of a clean slab, with the search for lower states, in the DFT code (3 atoms): 15 s on 16 vCPUs (AMD EPYC).", "r²SCAN+rVV10 states of a free atom in the DFT code (1 atoms): 31 s on 8 vCPUs (AMD EPYC).", "r²SCAN+rVV10 relaxation of a bulk metal in the DFT code (1 atoms): 9 s on 8 vCPUs (AMD EPYC).", "PBEsol single point of a clean slab, with the search for lower states, in the DFT code (3 atoms): 12 s on 16 vCPUs (AMD EPYC).", "PBEsol states of a free atom in the DFT code (1 atoms): 13 s on 8 vCPUs (AMD EPYC).", "PBEsol relaxation of a bulk metal in the DFT code (1 atoms): 8 s on 8 vCPUs (AMD EPYC).", "rev-vdW-DF2 single point of a clean slab, with the search for lower states, in the DFT code (3 atoms): 10 s on 16 vCPUs (AMD EPYC).", "rev-vdW-DF2 states of a free atom in the DFT code (1 atoms): 30 s on 8 vCPUs (AMD EPYC).", "rev-vdW-DF2 relaxation of a bulk metal in the DFT code (1 atoms): 12 s on 8 vCPUs (AMD EPYC)."]}